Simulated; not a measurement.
{"film": "amorphous SnO₂", "defect": "an oxygen vacancy", "series": "Oxygen vacancies in amorphous SnO₂, from site to site", "method": "Plane-wave PAW DFT in our DFT code, at the one k-point (¼, ¼, ¼) and at the film's own fixed lattice. r²SCAN found the structures, with the middle of a smooth cutoff at 330 eV in the searches and then at 540 eV. HSE06, DD-PBE0 and HISS are single points at those structures, at 510 eV. DD-PBE0 has 1/ε∞ = 0.259 of exact exchange, by the film's calculated ε∞, and HISS is a double range-separated hybrid. An even number of electrons was relaxed without spin, and then tested for a lower magnetic state in r²SCAN, but in the hybrids only at saddles with a narrow gap. \"HSE06, relaxed\" is no single point, but has each structure converged again in HSE06. At each charge DFT relaxed starting structures about the site, and for a full shell that stayed there a learned potential proposed more. The lowest form at the site was taken, which needn't be the lowest in the cell. Where hops were searched, it then settled, step by step, into any lower minimum that it reaches with its electrons kept, either over less than 0.2 eV or, if that minimum is no hop away, by a way no higher than its lowest hop. Values are for the settled form unless they say otherwise. A vacancy lies at that O site of the perfect film which is left over when all O are matched to those by the least movement, so it can move while trapped electrons stay on some of the same metals. An ionised one often settles at another site, and its main level then includes that move. Annealing, which wasn't done, would let an ionised one find lower sites and the glass close up further about it, and so raise its levels. Where no other start held two electrons, some moved metals or an O by 1 to 3 Å to make room for them, and how fast such a form arises is unknown. A hop moves an O or H by over 1.5 Å to another site, or changes what an H is bonded to. It keeps any trapped electrons at every minimum and saddle on its way, and in r²SCAN has a barrier back of at least 0.15 eV. Its barrier is r²SCAN's highest saddle over the start, with no zero-point energy or correction for images. Where it has several, those within 0.1 eV of that one were tested too, and some lower ones, as where its prefactor is large. Its rate adds the waiting time over any of them that lengthens the wait by a quarter or more in some method. An untested one may still be the slowest. A rate is along that one way, and counts no time in any minimum but the start. A hop's end may fall further. A single hop may be undone, so these aren't the activation energies of diffusion. Climbing-image nudged elastic bands (NEBs) ran towards the likeliest neighbouring minima. A saddle was sought at each hump, and any that converged was relaxed down both sides, until saddles, or NEBs with no hump, joined the two ends, or a few rounds had run. The lowest hops found are given, with each sort of end in turn. Rates are from harmonic transition-state theory with quantum modes and no thermal expansion, times Skodje and Truhlar's tunnelling factor for a parabolic barrier. A prefactor is one saddle's rate divided by exp(−barrier/kT), so it includes the zero-point energy, which the barrier leaves out. Every method's rate has r²SCAN's prefactor, in which any other mode within 15 cm⁻¹ of zero counts as 15. The modes are the whole cell's, at the lower cutoff. Structures and charges are r²SCAN's. A metal counts as bonded to O and to H within 2.6 and 2.35 Å for Sn. A bond to O is broken or made if it passes that by 0.15 Å on both sides. Coordinates are in Å from the O, the vacant site, the H or the middle of two H.", "film's_making": "The film is modelled by 6 cubic and periodic cells of 156 atoms, with no surface and no hydrogen of their own. They're fully oxidised (Sn at +4), so no cation dopes them, and they have no carriers. A learned potential cooled each from a melt, at 30 K/ps from 1,900 to 700 K, at no pressure. r²SCAN relaxed the cells to zero pressure, though a cube keeps a shear stress, mostly of 1 to 2 GPa, and aged them: it put a vacancy (neutral, and +2) or a proton at each O, or a hydride beside each metal atom, relaxed, undid that and relaxed again, and kept forms that were over 0.04 eV lower with no O–O or metal–metal bond. A wider search can still find lower ones. A sputtered or ALD film isn't made so, and its structure may differ.", "known_errors": "A random sample of defects was repeated, across some tens of amorphous oxides of In or Sn with various other cations. At the same structures, 55 r²SCAN barriers differed in VASP by 0.04 eV (root mean square; 5% of their mean). Against the RPA at the same structures, 227 barriers differed by 14% of their mean in r²SCAN, 8% in HSE06, 7% in DD-PBE0 and 18% in HISS (root mean squares). On average r²SCAN's were 7% lower, and HISS's 7% higher. The following tests are of the same methods in amorphous In–Ga–Zn oxides, and not in this film. At 34 sites r²SCAN's search was repeated with twice the effort and another seed. Of their 50 lowest barriers, 37 stayed within 0.05 eV. The rest moved by a median of 24%, and three several-fold, mostly as the defect began in another form. At the full cutoff and with opposite finite differences, 12 hops' r²SCAN prefactors moved by 0.08 of a decade (root mean square; 20%), but the harmonic approximation itself wasn't tested. Converged again in cells eight times as large, in r²SCAN at the lower cutoff, 61 barriers moved by 0.10 eV (root mean square; 12% of their mean), and most where the defect rearranges the film widely. Nine more had saddles whose filled level lay over r²SCAN's conduction edge or within 0.3 eV of it, and at least four of those ionised. Even with their electrons kept at the defect, the nine fell by 25% on average (17% in HSE06 at those structures), and two by over 75%. ", "lab_check": "Nothing that this method gives for defects in this film has been checked against measurements. Against six measured amorphous oxides with Sn or Mg, HSE06's gaps were on average 31% too narrow, and HISS's and DD-PBE0's 12 and 15% off (root mean squares). What follows is of the same method in oxides of In, Ga and Zn alone. We found no measured barrier or rate that is known to be this defect's, so these values are unchecked. Models of films' anneals and transistors' drift that were built on like calculations have missed their tests against measurements.", "cell": {"atoms": "Sn52 O104", "side_Å": 12.63, "film's_density_g/cm³": 6.41}, "site": "cell 2, site 129 (Sn3), an O that was chosen at random, apart from its cell's others", "charges": [{"charge": "+2", "start": {"vacant_O_site_in_the_perfect_film": {"its_metals_(and_how_many_O_each_has)": "Sn at 2.06 Å (6 O), Sn at 2.07 Å (6 O), Sn at 2.21 Å (7 O)", "Bader_charge_e": -1.26, "electron's_potential_energy_over_the_mean_at_O_eV": 0.58}}, "search": "13 relaxations at neighbouring places, 10 NEBs and 12 saddles", "hops": [{"hop": "the vacancy moves", "saddles_on_the_way": 1, "film's_change": {"furthest_move": "O by 1.79 Å", "move_over_0.5_Å": "1 O", "bonds_broken": "1 Sn–O", "bonds_made": "1 Sn–O"}, "saddle": {"its_unstable_mode_moves_most": "O", "moving_O's_metals": "Sn at 1.97 Å (5 O), Sn at 2.03 Å (6 O)", "atoms_within_3.5_Å_of_the_moving_O_xyz": "O 0.00 0.00 0.00; Sn -1.42 -0.74 -1.15; Sn 1.39 0.85 1.22; O 0.09 -2.19 -1.32; O -0.31 1.91 1.76; O 2.31 -1.04 1.03; Sn 0.98 -2.55 0.60; O -2.74 0.53 -0.15; O 2.44 1.30 -0.46; O 1.06 0.09 3.05; Sn 1.59 1.85 -2.13; Sn -2.05 2.41 0.84; O -1.77 0.26 -2.77; O 1.01 0.43 -3.32", "imaginary_wavenumber_cm⁻¹": 170}, "end": {"metals_about_the_emptied_site": "Sn3"}, "end_over_the_start_eV": {"r²SCAN": 0.57, "HSE06": 0.5, "DD-PBE0": 0.5, "HISS": 0.45, "HSE06, relaxed": 0.51}, "barrier_eV": {"r²SCAN": 0.95, "HSE06": 0.92, "DD-PBE0": 0.92, "HISS": 0.89, "HSE06, relaxed": 0.91}, "barrier's_range_across_methods": {"eV": 0.07, "percent_of_their_mean": 7}, "zero-point_change_eV": 0.0, "rates": {"100 °C": {"prefactor_THz": 5.5, "log10_of_the_rate_per_second": {"r²SCAN": -0.2, "HSE06": 0.3, "DD-PBE0": 0.3, "HISS": 0.8, "HSE06, relaxed": 0.4}, "range_in_decades": 0.9}, "250 °C": {"prefactor_THz": 5.9, "log10_of_the_rate_per_second": {"r²SCAN": 3.6, "HSE06": 3.9, "DD-PBE0": 3.9, "HISS": 4.2, "HSE06, relaxed": 4.0}, "range_in_decades": 0.7}, "400 °C": {"prefactor_THz": 6.1, "log10_of_the_rate_per_second": {"r²SCAN": 5.6, "HSE06": 5.9, "DD-PBE0": 5.9, "HISS": 6.2, "HSE06, relaxed": 5.9}, "range_in_decades": 0.5}}}, {"hop": "the vacancy moves", "saddles_on_the_way": 1, "film's_change": {"furthest_move": "O by 2.54 Å", "move_over_0.5_Å": "4 O", "bonds_broken": "6 Sn–O", "bonds_made": "4 Sn–O"}, "saddle": {"its_unstable_mode_moves_most": "O", "moving_O's_metals": "Sn at 2.02 Å (6 O), Sn at 2.11 Å (6 O), Sn at 2.53 Å (6 O)", "atoms_within_3.5_Å_of_the_moving_O_xyz": "O 0.00 0.00 0.00; Sn 1.94 -0.56 -0.03; Sn -0.24 1.25 -1.68; O 1.34 0.00 -2.08; Sn -0.88 -2.12 -1.05; O -1.61 -0.31 -1.97; O 0.54 -2.51 0.53; O 1.91 -0.89 2.10; O -1.63 2.60 -0.82; O 1.25 2.73 -1.29; O -0.17 0.99 3.14; O 3.24 1.00 0.28; Sn 0.45 -2.25 2.59", "imaginary_wavenumber_cm⁻¹": 129}, "end": {"metals_about_the_emptied_site": "Sn3"}, "end_over_the_start_eV": {"r²SCAN": 0.35, "HSE06": 0.46, "DD-PBE0": 0.47, "HISS": 0.61, "HSE06, relaxed": 0.47}, "barrier_eV": {"r²SCAN": 1.28, "HSE06": 1.45, "DD-PBE0": 1.47, "HISS": 1.74, "HSE06, relaxed": 1.36}, "barrier's_range_across_methods": {"eV": 0.46, "percent_of_their_mean": 32}, "zero-point_change_eV": -0.07, "rates": {"100 °C": {"prefactor_THz": 110.0, "log10_of_the_rate_per_second": {"r²SCAN": -3.2, "HSE06": -5.5, "DD-PBE0": -5.8, "HISS": -9.5, "HSE06, relaxed": -4.4}, "range_in_decades": 6.2}, "250 °C": {"prefactor_THz": 87.0, "log10_of_the_rate_per_second": {"r²SCAN": 1.6, "HSE06": 0.0, "DD-PBE0": -0.2, "HISS": -2.8, "HSE06, relaxed": 0.8}, "range_in_decades": 4.5}, "400 °C": {"prefactor_THz": 77.0, "log10_of_the_rate_per_second": {"r²SCAN": 4.3, "HSE06": 3.0, "DD-PBE0": 2.9, "HISS": 0.8, "HSE06, relaxed": 3.7}, "range_in_decades": 3.5}}}, {"hop": "the vacancy moves", "saddles_on_the_way": 1, "film's_change": {"furthest_move": "O by 2.66 Å", "move_over_0.5_Å": "3 O", "bonds_broken": "3 Sn–O", "bonds_made": "3 Sn–O"}, "saddle": {"its_unstable_mode_moves_most": "O", "moving_O's_metals": "Sn at 2.06 Å (6 O), Sn at 2.24 Å (6 O), Sn at 2.26 Å (6 O)", "atoms_within_3.5_Å_of_the_moving_O_xyz": "O 0.00 0.00 0.00; Sn 1.31 1.41 -0.73; Sn -1.01 1.39 1.44; Sn 0.99 -1.86 -0.81; O 2.43 -0.37 -0.39; O -0.32 2.57 -0.06; O -0.95 -0.38 2.41; O 0.07 1.43 -2.47; O 0.99 -2.38 1.26; Sn 0.99 -0.90 2.60; O 0.21 -1.31 -2.78; O -0.85 -2.94 -0.59; Sn -1.37 -0.05 -2.97; O 0.63 2.21 2.54; O -2.80 1.92 0.57; O -2.70 1.08 -1.92", "imaginary_wavenumber_cm⁻¹": 57}, "end": {"metals_about_the_emptied_site": "Sn3"}, "end_over_the_start_eV": {"r²SCAN": 0.36, "HSE06": 0.33, "DD-PBE0": 0.34, "HISS": 0.35, "HSE06, relaxed": 0.31}, "barrier_eV": {"r²SCAN": 1.36, "HSE06": 1.48, "DD-PBE0": 1.5, "HISS": 1.65, "HSE06, relaxed": 1.46}, "barrier's_range_across_methods": {"eV": 0.29, "percent_of_their_mean": 19}, "zero-point_change_eV": -0.03, "rates": {"100 °C": {"prefactor_THz": 13.0, "log10_of_the_rate_per_second": {"r²SCAN": -5.3, "HSE06": -6.9, "DD-PBE0": -7.1, "HISS": -9.2, "HSE06, relaxed": -6.7}, "range_in_decades": 3.9}, "250 °C": {"prefactor_THz": 11.0, "log10_of_the_rate_per_second": {"r²SCAN": -0.1, "HSE06": -1.2, "DD-PBE0": -1.4, "HISS": -2.9, "HSE06, relaxed": -1.1}, "range_in_decades": 2.8}, "400 °C": {"prefactor_THz": 11.0, "log10_of_the_rate_per_second": {"r²SCAN": 2.8, "HSE06": 1.9, "DD-PBE0": 1.8, "HISS": 0.6, "HSE06, relaxed": 2.1}, "range_in_decades": 2.2}}}]}, {"charge": "0", "start": {"vacant_O_site_in_the_perfect_film": {"its_metals_(and_how_many_O_each_has)": "Sn at 2.06 Å (6 O), Sn at 2.07 Å (6 O), Sn at 2.21 Å (7 O)", "Bader_charge_e": -1.26, "electron's_potential_energy_over_the_mean_at_O_eV": 0.58}, "trapped_electrons": {"of_the_highest_filled_level": "Sn with 3 O has 33% (and gains 0.92 e)"}}, "search": "14 relaxations at neighbouring places, 15 NEBs and 16 saddles", "ionising": "It can give electrons to the conduction band. In r²SCAN the lowest such way found has its top 0.00 eV over the start. That is only an upper bound, and has no rate, since the band lies well over its true edge at this k-point.", "hops": "None with a converged saddle and its electrons trapped all the way was found within about 3.5 eV, which doesn't show that there is none.", "notes": ["The search went on past any minimum in which its electrons stayed on the same two metals, or in the same lone pair of a Sn, Sb or Ge, and counted that as its own site."]}], "note_on_the_runs": "A run of rough relaxations has up to four, with the time of all and the steps of the longest.", "run_times": ["rough r²SCAN relaxations of a search, in our DFT code, 8 runs (155 atoms): 144 to 1,444 s each on 4 vCPUs (AMD EPYC, Intel Xeon).", "rough r²SCAN bands, with their saddles and descents, in our DFT code, 25 runs (155 atoms): 406 to 4,954 s each on 4 vCPUs (AMD EPYC, Intel Xeon).", "r²SCAN saddle search and single point, in our DFT code, 3 runs (155 atoms): 245 to 304 s each on 8 vCPUs (AMD EPYC).", "single points in HSE06, DD-PBE0, HISS, with the search for lower states, in our DFT code, 6 runs (155 atoms): 34 to 47 s each on one H100.", "HSE06 saddle search and single point, in our DFT code, 3 runs (155 atoms): 34 to 51 s each on one H100.", "r²SCAN relaxation and single point, in our DFT code, 4 runs (155 atoms): 139 to 302 s each on 8 vCPUs (AMD EPYC, Intel Xeon).", "HSE06 relaxation and single point, in our DFT code, 3 runs (155 atoms): 21 s each on one H100.", "the whole cell's rough r²SCAN force constants, by finite differences, in our DFT code, 4 runs (155 atoms): 141 to 176 s each on one H100."]}